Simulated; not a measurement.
{"formula": "K2EuP4O12", "space_group": "I-4", "property": "Bader charges", "method": {"name": "r²SCAN, with Bader's analysis of the density", "program": "our DFT code", "known_error": "In our tests on over 100 crystals, our DFT code's and VASP's mean charges of an element differed by 0.01 e in the median, and by about 0.3 e at most, in perchlorates, where our DFT code's match a calculation with all the electrons."}, "notes": ["Sites are numbered by element in the order of the structure's list, and are given only where an element's atoms differ by 0.05 e or more.", "A Bader charge is not an oxidation state: in a salt it's usually smaller, and in an alloy it also counts how the atoms share the space.", "Our own script averages the atoms' charges, and gives any maximum of the density on a bond between two like atoms of a non-metal or metalloid to those atoms.", "The remaining notes are on the crystal's structure and ground state.", "r²SCAN can make the volume of a compound of divalent Eu 5% too small.", "r²SCAN puts europium's filled 4f states too high, so the real gap may be much wider than r²SCAN's.", "r²SCAN can choose the wrong magnetic order, or give one to a crystal that really has none."], "caution": "The crystal's structure or ground state is in some doubt; see the notes after the results.", "structure": {"cell": {"a": 7.426, "c": 10.162}, "sites": [["K", "4e", 0, 0, 0.1735], ["Eu", "2c", 0, 0.5, 0.25], ["P", "8g", 0.1583, 0.22, 0.5341], ["O", "8g", 0.0542, 0.8043, 0.565], ["O", "8g", 0.1121, 0.6923, 0.0408], ["O", "8g", 0.189, 0.7523, 0.3365]], "relaxed_in": "r²SCAN", "starting_structure": "a guess, made by putting other elements into another crystal's structure, and relaxing or resizing it with learned potentials"}, "values": {"mean_charges_e": {"K": 0.89, "Eu": 1.69, "P": 3.85, "O": -1.57}, "charges_of_unlike_sites_e": {"O1": -1.61, "O2": -1.55, "O3": -1.56}, "mean_basin_volumes_Å3": {"K": 19.6, "Eu": 18.0, "P": 2.9, "O": 16.5}}, "ground_state": {"method": "r²SCAN", "program": "our DFT code", "energy_above_hull_meV_per_atom": 3, "magnetic_order": "ferromagnetic", "kind_of_order_is_decided_in_this_method": false}, "notes_on_the_results": {"notes": ["The basins leave out 5% of the cell, where the density is under 0.001 electrons per bohr³.", "The remaining notes are on the crystal's structure and ground state.", "The magnetic order is undecided, since the lowest states are too close to rank with confidence. The spins lie 7.3 Å or more apart and hardly couple, so they would be paramagnetic at all but the lowest temperatures."]}, "run_times": {"this_property": ["Our DFT code, r²SCAN single point with Bader charges (19 atoms, 6×6×6 k-mesh, spin-polarised): 57 s on 16 vCPUs (AMD EPYC)."]}}